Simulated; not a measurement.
{"property": "segregation of a dopant, solute or vacancy to a planar fault", "host": "InP", "host_structure": "zinc-blende", "fault": "antiphase boundary on (1 1 0)", "guest": "B on a site of In, neutral", "series": ["Guests on sites of In at the antiphase boundary on (1 1 0) in zinc-blende InP"], "definition": "A segregation energy is that of the cell with the guest at a site, less that with it at the reference, 7.3 Å from the fault's middle. A negative one means that the fault binds the guest. The two elements change places across the boundary, so that as built like atoms bond, as many of each. As the clean fault relaxed, its two sides moved 0.7 Å sideways from the ideal structure's. The record is for this charge alone, which needn't be the stable one.", "method": "r²SCAN, with plane waves and PAW, in a fixed periodic cell of 192 sites, in which the faults lie 17 Å apart and the guest 11.8 Å from its images. The learned potential PET-MAD, which knows no charge, relaxed 16 starts, with the guest or its neighbours pushed off each site. r²SCAN relaxed every atom, from each ideal site, shaken and without symmetry. The plane waves faded out smoothly about a cutoff of 360 eV, with Gaussian smearing of 0.01 eV, and energies are taken to zero width. The k-mesh was 2×2×1, shifted off Γ. The DFT code's search for lower electronic states ran on each final structure, and included magnetic ones. HSE06 and PBEsol repeated the main sites as single points on r²SCAN's structures, at 300 and 300 eV. The structures were scaled by 0.995 for PBEsol, which brings the pure host to that functional's own volume. There is no spin–orbit coupling, and no vibration or temperature. Neighbours are listed out to 3.12 Å, or to 1.22 times the nearest one's distance if that is more.", "known_errors": "No segregation energy has been checked against a measurement. Wider or longer cells moved ten guests' energies by 0.003 eV (3%) on average, and at most by 0.019. A search with about three times the starts, and harder shakes, changed one of 32 cases drawn at random by over 0.01 eV: an interstitial H, by 0.08. None of those guests had a lone pair.", "doubts": ["Some of these results are doubtful; see the notes after them."], "segregation_energy_on_the_site_nearest_the_fault's_middle_eV": {"r2SCAN": -0.299, "HSE06": -0.306, "PBEsol": -0.2}, "agreement": "The methods agree on the sign. They span 0.106, or 40% of their mean size.", "sites": [{"height_ang": -1.02, "segregation_energy_eV": {"r2SCAN": -0.299, "HSE06": -0.306, "PBEsol": -0.2}, "r2SCAN": {"without_the_guest": {"neighbours_ang": "1 P at 2.552, 2 P at 2.594, 1 In at 2.752", "bader_charge_e": 0.67}, "neighbours_ang": "1 P at 2.050, 2 P at 2.079, 1 In at 2.414", "move_off_the_site_ang": 0.13, "bader_charge_e": 0.25, "gap_on_a_mesh_that_misses_the_band_edges_eV": 1.38}}, {"height_ang": -3.08, "segregation_energy_eV": {"r2SCAN": 0.205, "HSE06": 0.217, "PBEsol": 0.199}, "r2SCAN": {"without_the_guest": {"neighbours_ang": "2 P at 2.554, 1 P at 2.573, 1 P at 2.616", "bader_charge_e": 0.97}, "neighbours_ang": "2 P at 2.085, 1 P at 2.097, 1 P at 2.158", "move_off_the_site_ang": 0.03, "bader_charge_e": 0.5, "gap_on_a_mesh_that_misses_the_band_edges_eV": 1.4}}, {"height_ang": -5.27, "segregation_energy_eV": {"r2SCAN": -0.168}, "r2SCAN": {"without_the_guest": {"neighbours_ang": "1 P at 2.545, 1 P at 2.551, 2 P at 2.558", "bader_charge_e": 0.97}, "neighbours_ang": "1 P at 2.058, 1 P at 2.077, 2 P at 2.105", "move_off_the_site_ang": 0.03, "bader_charge_e": 0.53, "gap_on_a_mesh_that_misses_the_band_edges_eV": 1.49}}, {"height_ang": -7.27, "role": "the reference", "stands_at_eV": 0.0, "r2SCAN": {"without_the_guest": {"neighbours_ang": "3 P at 2.559, 1 P at 2.564", "bader_charge_e": 0.97}, "neighbours_ang": "1 P at 2.081, 1 P at 2.088, 2 P at 2.102", "move_off_the_site_ang": 0.04, "bader_charge_e": 0.53, "gap_on_a_mesh_that_misses_the_band_edges_eV": 1.46}}], "relaxation_volume_at_the_reference_from_the_cell's_pressure_r2SCAN_ang3": -36.4, "clean_fault_r2SCAN": {"energy_mJ_per_m2": 469, "expansion_along_the_normal_ang": 0.007, "volume_for_each_site_ang3": 25.77}, "perfect_crystal_r2SCAN": {"space_group": "F-43m (216)", "unstrained_cell_to_which_the_indices_refer": {"a_ang": 5.907, "b_ang": 5.907, "c_ang": 5.907, "alpha": 90.0, "beta": 90.0, "gamma": 90.0}, "bulk_modulus_at_fixed_shape_and_sites_GPa": 68, "unstrained_gap_eV": 1.03}, "structures_r2SCAN": {"about": "The atoms are those nearest the guest, in Å from it, with z along the fault's normal.", "cell_ang": [[0.0, 11.814, 0.0], [-12.53, 0.0, 0.0], [0.0, 0.0, 33.429]], "at_a_height_of_-1.02_ang": ["B 0.000 0.000 0.000", "P 0.000 -1.162 -1.689", "P 1.740 1.137 0.066", "P -1.740 1.137 0.066", "In 0.000 -1.629 1.782", "P 1.995 2.266 1.993", "P -1.996 2.266 1.993", "In 2.040 -2.801 -1.903", "In -2.040 -2.800 -1.903", "In 0.000 0.035 -4.015", "In 2.015 2.888 -1.935", "In -2.014 2.888 -1.935", "In 4.096 -0.153 0.068", "In -4.096 -0.153 0.068", "P -0.001 -0.658 4.176", "P 1.999 -3.388 2.034", "P -2.000 -3.388 2.034", "In 0.000 3.916 2.083", "In 2.069 0.819 4.163", "In -2.070 0.819 4.163"], "at_the_reference": ["B 0.000 0.000 0.000", "P 0.000 -1.213 -1.692", "P 0.000 -1.199 1.709", "P -1.724 1.202 -0.038", "P 1.724 1.201 -0.037", "In 2.024 -2.833 1.937", "In -2.024 -2.833 1.937", "In 0.000 0.015 -3.987", "In -2.007 2.848 1.964", "In 2.006 2.848 1.964", "In -2.027 -2.842 -2.036", "In 2.028 -2.842 -2.036", "In 2.009 2.844 -2.054", "In -2.009 2.845 -2.054", "In 0.000 0.020 4.057", "In 4.082 -0.003 0.035", "In -4.081 -0.002 0.035"]}, "notes_on_the_results": {"doubts": ["The two farthest sites differ by 0.168 eV, or 56% of the largest energy near the fault, so the reference is that uncertain."]}, "run_times": ["r²SCAN relaxation of the perfect crystal, in the DFT code (2 atoms): 7 s on 8 vCPUs (AMD EPYC).", "a search of a boundary's structures on the learned potential PET-MAD (32 atoms): 33 s on 16 vCPUs (Intel Xeon).", "r²SCAN relaxation of a fault, with single points of it and of the perfect crystal, in the DFT code (32 atoms): 157 s on 16 vCPUs (AMD EPYC).", "a search of a guest's sites and forms on the learned potential PET-MAD (192 atoms): 79 s on 16 vCPUs (AMD EPYC).", "r²SCAN runs of the wide cell without a guest, in the DFT code, 2 runs (192 atoms): 29 to 101 s each on 16 vCPUs (AMD EPYC, Intel Xeon).", "r²SCAN relaxation and single point of a guest at one site, in the DFT code, 4 runs (192 atoms): 348 to 1,575 s each on 16 vCPUs (AMD EPYC, Intel Xeon).", "HSE06 single points on r²SCAN's structures, in the DFT code (192 atoms): 2,181 s on 32 vCPUs (AMD EPYC 9755).", "PBEsol search for the perfect crystal's volume, in the DFT code (2 atoms): 4 s on 8 vCPUs (AMD EPYC).", "PBEsol single points on r²SCAN's structures, in the DFT code, 3 runs (192 atoms): 134 to 272 s each on 16 vCPUs (AMD EPYC, AMD EPYC 9755)."]}